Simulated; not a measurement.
{"reaction": "Rh(cod)Cp + HCl → Rh(cod)Cl + CpH", "what": "Protolysis in the gas: the Cl of HCl takes the place of Cp on Rh, and that leaves with its H.", "abbreviations": {"cod": "1,5-cyclooctadiene, C8H12", "CpH": "cyclopentadiene, C5H6", "Cp": "cyclopentadienyl, C5H5"}, "about": "One reaction of two uncharged molecules in the gas. The first is a precursor for atomic layer or chemical vapour deposition, a fragment of one or the product of its earlier exchanges, and the other a co-reactant, etchant, by-product or radical that it may meet. Such reactions run where doses overlap, and are only analogues of those on a surface. The reaction was listed by rule, so the same pair may react faster in another way, and its molecules may never have been made. Each is taken as a monomer, though some, such as BH3 and many of Al's, dimerise. Formulas show which atoms are joined, and no multiple bonds.", "method": {"program": "PySCF 2.15.1, in Gaussian basis sets with density fitting. Elements beyond Kr have scalar-relativistic core potentials, and lighter ones no relativity.", "search": "The learned potential OrbMol-v2 searched each molecule's shapes, conformers and spins. It sought the path from random guesses with the bonds half made, and by drawing the free molecules together, and followed each saddle down on both sides. Isomers of one complex are taken to interconvert freely.", "structures": "The lowest few forms of each molecule and the lowest path's saddles were relaxed in ωB97X-D3(BJ), in def2-TZVP with def2-SVP on C and H. So were that path's intermediates, and the reactants' complex and the deepest one where the potential binds them by over 34 kJ/mol, in one whole spin. That functional also gave the harmonic vibrations (by finite differences), the dipoles, the Mayer bond orders and the Hirshfeld charges, whose free atoms are spherical, spin-restricted Hartree–Fock ones.", "energies": "Single points on those structures in def2-TZVPD, with no counterpoise correction. ωB97M-V is the main method, and each molecule has the spin that is lowest in it. Open shells are unrestricted, and so is a singlet saddle, pair's complex or molecule with a partly filled d shell, where ωB97X-D3(BJ) finds that lower. Those states were tested for stability only in that functional, from which the others start. The d⁰ molecules of Cr, Ru and Os were tested too, unless a doubt says otherwise, but are taken as open shells only where all four functionals prefer that by 8 kJ/mol or more, since exact exchange favours it. Other singlet molecules are restricted and untested. r²SCAN has no exact exchange, and usually puts barriers too low. Spin–orbit coupling is left out, but for the levels of free O, OH and halogen atoms, which are from separate first-order PBE0 runs in our DFT code.", "thermal_terms": "Ideal gases at 1 bar, of rigid rotors with unscaled harmonic vibrations, each in one conformer. The entropy of modes under about 100 cm⁻¹ is damped by Grimme's formula. All the methods share these terms.", "rates": "Transition-state theory from the free reactants over each saddle, with Eckart's tunnelling. That is in series with their meeting, as hard spheres 5 Å across, and with the products' parting, by detailed balance with such a meeting (or for a single product, with its falling apart at kT/h). They're forward rates, in the limit of high pressure, with any complex in a steady state. An error of 10 kJ/mol changes one eightfold at 300 °C. The shared entropies' error can be tenfold too, and isn't in the spread."}, "known_errors": ["Against measurements on small molecules, ωB97M-V missed three of our five marks. Its reaction enthalpies are off by 7 kJ/mol on average (8%) in 27 cases with no transition metal, which passed, and by 20 (24%) in 14 with one, which missed. Its 16 rates of abstraction are off threefold on average, which passed. Its 12 other rates are off twentyfold, and their changes between like cases by 106%, which missed. The worst are its only two of transition metals: Ti(NMe2)4 with NH3 is ten million times too slow, for no known reason, and Fe(CO)4 with H2, which changes spin, 20,000 times too fast. Its 20 activation energies are off by 7 kJ/mol (42%), which missed. In that order CCSD(T), which lacks that Ti case, is off by 6%, 16%, elevenfold, eightfold and 21%. Four more cases have no calculated rate. Nearly all the rates are of silanes and germanes, and none is of Mo, W, Ru, Rh or Ir, nor of an exchange between centres, a silylation, an addition to an oxo or a transfer of O.", "In 47 random cases with a rate, most of them small, a separate search from other random starts gave one over ten times higher in 1 (2%), by 300,000 times, and over ten times lower in 2.", "DFT refines only the potential's lowest saddle for a stage, unless that fails. "], "molecules": {"Rh(cod)Cp": {"spin": "singlet", "reacting_bonds": ["Rh–C 2.22 Å, order 0.43; summed over that group's 5 donor atoms, 1.81"], "charges_e": ["Rh +0.35"], "dipole_D": 0.19, "symmetry_number": 1}, "HCl": {"spin": "singlet", "reacting_bonds": ["H–Cl 1.28 Å, order 0.99"], "dipole_D": 1.26, "symmetry_number": 1}, "Rh(cod)Cl": {"spin": "singlet", "reacting_bonds": ["Rh–Cl 2.27 Å, order 0.83"], "charges_e": ["Rh +0.36"], "dipole_D": 5.62, "symmetry_number": 1}, "CpH": {"spin": "singlet", "reacting_bonds": ["H–C 1.11 Å, order 0.92"], "dipole_D": 0.49, "symmetry_number": 2}}, "reaction_enthalpy_at_298_K_kJ_mol": {"ωB97M-V": 80.0, "PW6B95-D3(BJ)": 74.9, "PBE0-D3(BJ)": 74.4, "r²SCAN-D4": 73.4, "range": "6.6 kJ/mol, 9% of their mean size", "signs": "agree"}, "of_which_zero_point_kJ_mol": 8.0, "reaction_entropy_at_298_K_J_mol_K": 41.9, "ωB97M-V_reaction_free_energy_at_1_bar_kJ_mol": {"100 °C": 64.2, "200 °C": 60.0, "300 °C": 55.9, "400 °C": 51.9}, "paths": [{"whole_spin": "singlet", "tries": 184, "path": "The lowest found. A lower one may exist.", "stages": [{"imaginary_mode_cm-1": "275i", "enthalpy_over_the_free_reactants_at_298_K_kJ_mol": {"ωB97M-V": 83.2, "PW6B95-D3(BJ)": 75.5, "PBE0-D3(BJ)": 70.6, "r²SCAN-D4": 60.5, "range": "22.7 kJ/mol, 31% of their mean size", "signs": "agree"}, "of_which_zero_point_kJ_mol": 4.3, "entropy_at_298_K_J_mol_K": -148.7, "parting": ["Rh–C 2.23 Å, order 0.45; summed over that group's 5 donor atoms, 1.82", "H–Cl 1.89 Å, order 0.30"], "forming": ["Rh–Cl 3.52 Å, order 0.15", "H–C 1.22 Å, order 0.64"], "charge_on_the_first_reactants_atoms_e": 0.5, "structure_Å": "Rh 0.00 0.00 0.00; C -0.39 -0.88 -1.89; H 0.46 -1.55 -2.09; C -0.18 0.50 -2.07; H 0.82 0.81 -2.40; C -1.30 1.49 -2.35; H -2.12 0.97 -2.86; H -0.94 2.26 -3.05; C -1.81 2.16 -1.06; H -2.84 2.54 -1.20; H -1.18 3.04 -0.84; C -1.74 1.24 0.14; H -1.67 1.75 1.11; C -2.13 -0.10 0.16; H -2.27 -0.58 1.14; C -2.77 -0.84 -1.00; H -3.38 -0.14 -1.59; H -3.46 -1.59 -0.59; C -1.74 -1.56 -1.88; H -2.11 -1.68 -2.92; H -1.58 -2.57 -1.46; C 2.08 -0.70 0.37; H 2.62 -1.34 -0.33; C 2.12 0.70 0.37; H 2.65 1.33 -0.35; C 1.29 1.17 1.45; H 1.09 2.22 1.68; C 0.76 0.06 2.10; H 0.08 0.09 2.96; C 1.32 -1.20 1.54; H 1.80 -1.91 2.22; Cl -1.02 -3.19 1.10; H 0.40 -1.93 1.22"}], "lowest_complexes_found": [{"what": "the reactants' complex", "enthalpy_over_the_free_reactants_at_298_K_kJ_mol": {"ωB97M-V": -27.8, "PW6B95-D3(BJ)": -27.8, "PBE0-D3(BJ)": -29.6, "r²SCAN-D4": -30.1, "range": "2.3 kJ/mol, 8% of their mean size", "signs": "agree"}, "entropy_at_298_K_J_mol_K": -137.9, "parting": ["Rh–C 2.20 Å, order 0.46; summed over that group's 5 donor atoms, 1.87", "H–Cl 1.30 Å, order 0.89"], "forming": ["Rh–Cl 3.83 Å, order 0.04", "H–C 2.64 Å, order 0.00"], "charge_on_the_first_reactants_atoms_e": 0.04}]}], "rates": {"°C": [100, 200, 300, 400], "log10_rate_constant_cm3_per_molecule_and_s": {"ωB97M-V": [-25.9, -23.3, -21.6, -20.4], "PW6B95-D3(BJ)": [-24.8, -22.4, -20.9, -19.8], "PBE0-D3(BJ)": [-24.1, -21.9, -20.5, -19.4], "r²SCAN-D4": [-22.7, -20.8, -19.5, -18.6], "range": [3.2, 2.5, 2.1, 1.8]}, "ωB97M-V_log10_chance_per_collision": [-16.4, -13.9, -12.3, -11.1], "ωB97M-V_limited_at_300_°C_by": "a saddle", "ωB97M-V_tunnelling_factor_at_the_highest_saddle": [1.0, 1.0, 1.0, 1.0]}, "run_times": ["search over shapes, conformers and spins, with the learned potential OrbMol-v2 (31 atoms): 213 s on 16 vCPUs (AMD EPYC).", "ωB97X-D3(BJ) relaxations and vibrations, and single points in four functionals, in PySCF (31 atoms): 2,997 s on 16 vCPUs (AMD EPYC).", "search over shapes, conformers and spins, with the learned potential OrbMol-v2, 3 runs (2 to 22 atoms): 10 to 62 s each on 4 vCPUs (AMD EPYC, Intel Xeon).", "ωB97X-D3(BJ) relaxations and vibrations, and single points in four functionals, in PySCF, 2 runs (2 to 11 atoms): 8 to 154 s each on 4 vCPUs (AMD EPYC).", "ωB97X-D3(BJ) relaxations and vibrations, and single points in four functionals, in PySCF (22 atoms): 3,801 s on 8 vCPUs (AMD EPYC).", "search for a reaction's path, with the learned potential OrbMol-v2, 2 runs (33 atoms): 1,576 to 2,811 s each on 16 vCPUs (AMD EPYC).", "ωB97X-D3(BJ) saddle search and vibrations, and single points in four functionals, in PySCF (33 atoms): 3,527 s on 16 vCPUs (AMD EPYC).", "ωB97X-D3(BJ) relaxation of a complex, its vibrations, and single points in four functionals, in PySCF (33 atoms): 4,587 s on 16 vCPUs (AMD EPYC)."]}